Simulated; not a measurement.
{"formula": "Ba6Nb2O11", "space_group": "P1", "property": "surface energy and band edges", "of": {"face": "(1 0 2)", "terminations": ["O, with Ba2O2 at 0.38 Å beneath it as cut", "BaO3, with Ba2Nb3O6 at 0.37 Å beneath it as cut"]}, "method": {"name": "r²SCAN on a slab", "program": "dft"}, "notes": ["The slab's two sides differ, so its energy and stress are their means, and any pair of numbers is in the order of the terminations.", "The slab is bare and stoichiometric. A learned potential (PET-OMat) chose its cut.", "The remaining notes are on the crystal's structure and ground state.", "In a wide-gap oxide of Ti, V, Nb, Ta, Mo or W, the gap in r²SCAN is typically 0 to 15% below the measured edge of absorption, by our tests."], "caution": "Some of these results are doubtful; see the notes after them.", "structure": {"cell": {"a": 6.188, "b": 6.196, "c": 20.402, "alpha": 91.09, "beta": 97.44, "gamma": 119.54}, "sites": [["Ba", "1a", 0, 0, 0], ["Ba", "1a", 0.0391, 0.4949, 0.6838], ["Ba", "1a", 0.1097, 0.0774, 0.1837], ["Ba", "1a", 0.1797, 0.0384, 0.3732], ["Ba", "1a", 0.2681, 0.6294, 0.8735], ["Ba", "1a", 0.3885, 0.1807, 0.7159], ["Ba", "1a", 0.4752, 0.7615, 0.2161], ["Ba", "1a", 0.5282, 0.7223, 0.4058], ["Ba", "1a", 0.6174, 0.2939, 0.9053], ["Ba", "1a", 0.659, 0.8078, 0.5894], ["Ba", "1a", 0.7249, 0.3666, 0.0888], ["Ba", "1a", 0.9385, 0.4379, 0.5006], ["Nb", "1a", 0.2952, 0.1173, 0.5447], ["Nb", "1a", 0.3641, 0.6821, 0.0447], ["Nb", "1a", 0.7561, 0.3992, 0.2947], ["Nb", "1a", 0.8281, 0.8347, 0.7946], ["O", "1a", 0.0058, 0.5313, 0.3712], ["O", "1a", 0.0275, 0.4567, 0.9885], ["O", "1a", 0.1259, 0.8378, 0.6024], ["O", "1a", 0.1973, 0.9927, 0.8256], ["O", "1a", 0.1991, 0.7991, 0.1048], ["O", "1a", 0.2346, 0.3456, 0.6014], ["O", "1a", 0.3136, 0.4092, 0.1038], ["O", "1a", 0.3648, 0.8955, 0.4895], ["O", "1a", 0.4165, 0.9578, 0.9868], ["O", "1a", 0.4411, 0.4004, 0.2946], ["O", "1a", 0.4591, 0.6219, 0.7634], ["O", "1a", 0.4641, 0.387, 0.4854], ["O", "1a", 0.5226, 0.5571, 0.985], ["O", "1a", 0.5734, 0.0609, 0.3259], ["O", "1a", 0.6245, 0.2343, 0.6042], ["O", "1a", 0.7032, 0.9018, 0.0988], ["O", "1a", 0.7678, 0.9583, 0.8715], ["O", "1a", 0.8066, 0.2653, 0.2181], ["O", "1a", 0.8288, 0.5202, 0.7948], ["O", "1a", 0.8851, 0.738, 0.2636], ["O", "1a", 0.8872, 0.01, 0.7181], ["O", "1a", 0.9589, -0.0014, 0.4858]], "relaxed_in": "r²SCAN", "starting_structure": "a guess, made by putting other elements into another crystal's structure, and relaxing or resizing it with learned potentials", "slab": {"atoms": 190, "thickness_A": 22.1, "surface_cell": {"a": 6.2, "b": 24.54, "gamma": 91.1}}}, "values": {"mean_surface_energy_J_per_m2": null, "ionisation_energy_eV": null, "electron_affinity_eV": null}, "ground_state": {"method": "r²SCAN", "program": "dft", "energy_above_hull_meV_per_atom": 0, "magnetic_order": "none"}, "notes_on_the_results": {"notes": ["Those differ slightly, which adds to the error of any difference between the runs, and can by itself fail a check.", "As cut, the slab has an electric field inside, from a polar cut or from charge that passes between its sides, and it wasn't relaxed. Another termination of this face needn't have one. Such a field tilts a slab's levels, and makes its energy depend on its thickness. So its figures are unreliable, and none is given as a value.", "The cut breaks 13.2 Ba–O (2.58 to 2.96 Å) and 2.6 Nb–O (1.89 to 2.00 Å) bonds per nm², besides 2.6 Ba–O (3.44 to 3.48 Å) contacts, for the two new faces together."], "on_the_method": {"known_error": "None applies, since it gives no value."}}, "run_times": {"this_property": ["The learned potential PET-OMat, first guess at the structure, which DFT may not use (38 atoms): 11 s on 4 vCPUs (AMD EPYC).", "The learned potential PET-OMat, screening and relaxations of candidate slabs, 7 runs: from 1.9 min (at most 128 atoms, 1 face) to 11 min (at most 128 atoms, 15 faces) on 16 vCPUs (AMD EPYC), summing to 35 min.", "r²SCAN single point, 26 runs: from 15 s (38 atoms, 16 k-points) to 8.8 min (114 atoms, 27 k-points, cell with vacuum) on 16 vCPUs (AMD EPYC), summing to 88 min.", "r²SCAN single point, 6 runs (cell with vacuum): from 11 min (190 atoms, 27 k-points) to 15 min (228 atoms, 18 k-points) on 32 vCPUs (AMD EPYC), summing to 75 min.", "r²SCAN single point, 4 runs (76 atoms, cell with vacuum): from 6.6 min (16 k-points) to 36 min (81 k-points) on 16 vCPUs (AMD EPYC), summing to 82 min.", "r²SCAN single point with band energies (38 atoms, 16 k-points, bands at 1 k-point): 15 s on 16 vCPUs (AMD EPYC).", "r²SCAN single point with band energies (38 atoms, 9 k-points, bands at 1 k-point): 29 s on 4 vCPUs (AMD EPYC).", "HSE06 single point with band energies (38 atoms, 9 k-points, bands at 5 k-points): 70 s on 16 vCPUs (AMD EPYC).", "Together these used 95 vCPU-hours.", "These runs were for 12 cuts of its faces together."]}}